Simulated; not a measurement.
{"material": "F-43m GaAs(110) on Pnma Sb₂S₃(100)", "family": "junctions of semiconductors and insulators", "design": {"substrate": "Sb2S3", "film": "GaAs", "fit": 1}, "method": "One abrupt interface between two stoichiometric slabs in vacuum, at 0 K, with the film strained to the substrate. Indices are on the axes of each space group's standard setting. Each crystal was relaxed beforehand in r²SCAN+rVV10 in VASP. The learned potential PET-MAD ranked its faces and endings, and with D3 chose the arrangement, and but for magnetic metals and some other magnets set the film's thinning and inner displacements and each slab's far face, which DFT holds as they are. r²SCAN+rVV10 in our DFT code (PAW, 480 eV, dipole correction) relaxed up to 6 Å on each side of the interface, and the same atoms of each slab alone, for up to three pairs of endings. The values are those of the pair with the highest work of separation less the cost of its two cuts, which is the potential's less what the bare slabs gain in DFT. Band edges are those of the unstrained bulk crystals in HSE06, plus any spin–orbit shift from r²SCAN in VASP, lined up by the atoms' potentials in each slab's middle, and followed to the interface along any field there.", "check_against_measurements": {"summary": "The valence offsets were compared with published measurements on 103 pairs, whatever face was measured, and the conduction offsets on 40, many of them derived from measured gaps. They were 0.91 and 0.93 eV off (root mean square). Half of the valence offsets were within 0.38 eV, but 19 missed by over 1 eV, and the worst by 3.9 eV. Sorted afterwards, those with a face that is said to be made neutral by a partly filled plane, or with a warning of a field, did no better than predicting no change, and those with a gap of over 6 eV were about 1.2 eV off. The work and the dipole are unchecked. About a fifth of the library was added after this comparison: most of its magnets, ordered alloys and semimetals, every crystal of over 24 atoms, and those with Pr, Nd or a noble gas.", "properties": {"valence offset": {"bar": "missed, with a mean error in a change of 0.92 eV, against a bar of 0.35 and 1.76 for predicting no change", "least_change_taken_as_resolved": "0.95 eV"}, "conduction offset": {"bar": "missed, with a mean error in a change of 0.70 eV, against a bar of 0.35 and 1.42 for predicting no change", "least_change_taken_as_resolved": "0.95 eV"}}}, "known_limit": "Our DFT code often warns that a k-mesh, which is shifted off Γ, lacks the crystal's symmetry. For 107 bulk crystals with that warning, the HSE06 gaps were within 0.1 eV of VASP's. Its effect on the slabs is untested.", "warnings": ["Nothing tests how far the two crystals would react in time, or whether this interface could be grown. Other faces, endings or oxygen contents can give very different values."], "substrate": {"formula": "Sb2S3", "space_group": "Pnma", "lattice_lengths_A": [11.443, 3.839, 11.22], "face": "(100)", "cells_in_the_ending": 1, "outer_planes_before_relaxing": "S, SbS at 0.8 Å, SbS at 1.9 Å, SbS at 2.8 Å", "on_the_relaxed_bare_face": "each element's outermost atom lies at a depth of 0.0 Å for S and 0.7 Å for Sb", "hse06_gap_eV": 1.78, "r2scan_rvv10_gap_without_spin_orbit_coupling_eV": 1.47, "spin_orbit_coupling_included": true, "bare_ionisation_energy_eV": 5.79, "bare_electron_affinity_eV": 4.0}, "film": {"formula": "GaAs", "space_group": "F-43m", "lattice_lengths_A": [5.65, 5.65, 5.65], "face": "(110)", "cells_in_the_ending": 1, "outer_planes_before_relaxing": "GaAs, GaAs at 2.0 Å", "on_the_relaxed_bare_face": "each element's outermost atom lies at a depth of 0.0 Å for As and 0.7 Å for Ga", "note": "The lattice lengths are the unstrained crystal's, and the bare levels the strained film's.", "hse06_gap_eV": 1.31, "r2scan_rvv10_gap_without_spin_orbit_coupling_eV": 1.02, "spin_orbit_coupling_included": true, "bare_ionisation_energy_eV": 5.12, "bare_electron_affinity_eV": 3.81}, "fit": "2 cells of GaAs(110) on 1 of Sb₂S₃(100), with [1-10] along [010], in 43.1 Å² and 88 atoms; the film is strained by −0.7% and −3.9% in the plane and +1.1% along its normal", "values": {"valence_offset_eV": 1.48, "conduction_offset_eV": 1.0, "work_of_separation_J_per_m2": 0.3, "shortest_distance_across_A": 2.54, "interface_dipole_eV": 0.81, "alignment": "staggered (type II), with the lower conduction edge in Sb₂S₃ and the higher valence edge in GaAs"}, "standard_errors": {}, "definitions": {"valence_offset_eV": "The film's valence edge less the substrate's.", "conduction_offset_eV": "The film's conduction edge less the substrate's.", "work_of_separation_J_per_m2": "The energy to part the interface into two relaxed slabs, with the film still strained.", "shortest_distance_across_A": "The shortest distance between an atom of the substrate and one of the film.", "interface_dipole_eV": "How far joining raises the film's levels against the substrate's, from where a common vacuum level puts them."}, "search": ["the learned potential PET-MAD, with D3's dispersion, relaxed 32 placings, and has a work of separation of 0.32 J/m² for this one", "Sb₂S₃ ends, before relaxing and in one cell of its face, in S, SbS at 0.8 Å, SbS at 1.9 Å, SbS at 2.8 Å", "GaAs ends, before relaxing and in one cell of its face, in GaAs, GaAs at 2.0 Å"], "other_endings": [], "bonding": "shortest distance across 2.54 Å (Ga–S, the film's atom first); contacts within 1.17 times their covalent radii and 0.7 Å of both atoms' shortest: Ga–S 2.3 per nm² at 2.54 Å", "structure": {"cell_A": [[3.839, 0.0, 0.0], [0.0, 11.22, 0.0], [0.0, 0.0, 60.48]], "symbols": "S Sb S S Sb Sb S S Sb S S Sb S S Sb Sb S S Sb S S Sb S S Sb Sb S S Sb S S Sb S S Sb Sb S S Sb S Ga As Ga As Ga As Ga As Ga As Ga As Ga As Ga As Ga As Ga As Ga As Ga As Ga As Ga As Ga As Ga As Ga As Ga As Ga As Ga As Ga As Ga As Ga As Ga As", "substrate_atoms": 40, "positions_from_the_learned_potential_A": [[0.95, 2.08, 6.76], [2.87, 0.43, 7.45], [2.87, 4.95, 7.5], [0.96, 9.77, 8.58], [0.95, 3.83, 8.69], [2.87, 7.6, 9.44], [2.87, 1.31, 9.72], [0.95, 6.25, 10.47], [0.95, 10.8, 10.82], [2.87, 9.02, 11.49], [0.96, 3.47, 12.49], [2.88, 5.22, 13.15], [2.88, 0.68, 13.42], [0.96, 6.98, 14.27], [0.96, 1.95, 14.51], [2.88, 9.27, 15.17], [2.88, 4.24, 15.41], [0.96, 10.54, 16.26], [0.96, 6.0, 16.53], [2.88, 7.75, 17.18], [0.96, 2.14, 18.21], [2.88, 0.39, 18.87], [2.88, 4.93, 19.14], [0.96, 9.85, 19.99], [0.96, 3.66, 20.23], [2.88, 7.56, 20.89], [2.88, 1.37, 21.13], [0.96, 6.29, 21.98], [0.96, 10.83, 22.25], [2.88, 9.08, 22.91], [0.96, 3.6, 24.0], [2.87, 5.43, 24.77], [2.88, 0.8, 24.87], [0.96, 6.99, 25.97], [0.97, 2.25, 26.05], [2.87, 9.87, 26.23], [2.88, 4.11, 26.9], [0.95, 10.53, 27.69], [0.96, 5.94, 28.26], [2.88, 7.41, 29.22], [0.97, 8.67, 53.02], [2.89, 7.45, 53.72], [2.9, 6.3, 51.53], [0.98, 10.46, 51.4], [0.97, 9.07, 49.39], [2.89, 7.62, 49.44], [2.89, 6.28, 47.4], [0.97, 10.45, 47.4], [0.97, 9.09, 45.38], [2.89, 7.65, 45.38], [2.89, 6.28, 43.36], [0.97, 10.45, 43.36], [0.97, 9.09, 41.34], [2.89, 7.65, 41.34], [2.89, 6.28, 39.32], [0.97, 10.45, 39.32], [0.97, 9.09, 37.3], [2.89, 7.65, 37.3], [2.89, 6.3, 35.26], [0.97, 10.42, 35.27], [0.97, 9.09, 33.19], [2.89, 7.63, 33.22], [2.88, 6.08, 31.33], [0.96, 10.27, 31.02], [0.97, 3.06, 53.02], [2.89, 1.84, 53.72], [2.9, 0.69, 51.53], [0.98, 4.85, 51.4], [0.97, 3.46, 49.39], [2.89, 2.01, 49.44], [2.89, 0.67, 47.4], [0.97, 4.84, 47.4], [0.97, 3.48, 45.38], [2.89, 2.04, 45.38], [2.89, 0.67, 43.36], [0.97, 4.84, 43.36], [0.97, 3.48, 41.34], [2.89, 2.04, 41.34], [2.89, 0.67, 39.32], [0.97, 4.84, 39.32], [0.97, 3.48, 37.3], [2.89, 2.04, 37.3], [2.89, 0.65, 35.31], [0.97, 4.84, 35.28], [0.97, 3.51, 33.22], [2.89, 2.05, 33.32], [2.88, 0.27, 31.72], [0.96, 4.63, 31.07]], "relaxed_positions_A": [[0.95, 2.08, 6.76], [2.87, 0.43, 7.45], [2.87, 4.95, 7.5], [0.96, 9.77, 8.58], [0.95, 3.83, 8.69], [2.87, 7.6, 9.44], [2.87, 1.31, 9.72], [0.95, 6.25, 10.47], [0.95, 10.8, 10.82], [2.87, 9.02, 11.49], [0.96, 3.47, 12.49], [2.88, 5.22, 13.15], [2.88, 0.68, 13.42], [0.96, 6.98, 14.27], [0.96, 1.95, 14.51], [2.88, 9.27, 15.17], [2.88, 4.24, 15.41], [0.96, 10.54, 16.26], [0.96, 6.0, 16.53], [2.88, 7.75, 17.18], [0.96, 2.14, 18.21], [2.88, 0.39, 18.87], [2.88, 4.93, 19.14], [0.96, 9.85, 19.99], [0.96, 3.66, 20.23], [2.88, 7.56, 20.89], [2.88, 1.37, 21.13], [0.96, 6.29, 21.98], [0.96, 10.83, 22.25], [2.88, 9.08, 22.91], [0.96, 3.57, 23.99], [2.88, 5.42, 24.78], [2.88, 0.75, 24.85], [0.96, 6.97, 25.95], [0.96, 2.24, 26.03], [2.88, 9.84, 26.26], [2.88, 4.07, 26.9], [0.96, 10.53, 27.72], [0.96, 5.96, 28.31], [2.88, 7.44, 29.22], [0.96, 8.69, 53.02], [2.88, 7.47, 53.72], [2.89, 6.32, 51.53], [0.97, 10.47, 51.4], [0.97, 9.09, 49.39], [2.89, 7.63, 49.44], [2.89, 6.3, 47.4], [0.97, 10.47, 47.4], [0.97, 9.1, 45.38], [2.89, 7.66, 45.38], [2.89, 6.3, 43.36], [0.97, 10.47, 43.36], [0.97, 9.1, 41.34], [2.89, 7.66, 41.34], [2.89, 6.3, 39.32], [0.97, 10.47, 39.32], [0.97, 9.1, 37.3], [2.89, 7.66, 37.3], [2.89, 6.3, 35.27], [0.97, 10.44, 35.27], [0.97, 9.12, 33.2], [2.89, 7.66, 33.25], [2.88, 6.1, 31.38], [0.97, 10.27, 31.02], [0.96, 3.08, 53.02], [2.88, 1.86, 53.72], [2.89, 0.71, 51.53], [0.97, 4.86, 51.4], [0.97, 3.48, 49.39], [2.89, 2.02, 49.44], [2.89, 0.69, 47.4], [0.97, 4.86, 47.4], [0.97, 3.49, 45.38], [2.89, 2.05, 45.38], [2.89, 0.69, 43.36], [0.97, 4.86, 43.36], [0.97, 3.49, 41.34], [2.89, 2.05, 41.34], [2.89, 0.69, 39.32], [0.97, 4.86, 39.32], [0.97, 3.49, 37.3], [2.89, 2.05, 37.3], [2.89, 0.67, 35.31], [0.97, 4.85, 35.26], [0.97, 3.51, 33.21], [2.89, 2.06, 33.3], [2.89, 0.27, 31.71], [0.96, 4.66, 31.06]], "largest_force_eV_per_A": 0.056}, "run_times": ["structure search with the learned potential PET-MAD and D3 (88 atoms): 154 s on 16 vCPUs (AMD EPYC).", "r²SCAN+rVV10 potentials and edges of a bulk crystal in our DFT code, 2 runs (2 to 20 atoms): 6 to 9 s each on 16 vCPUs (AMD EPYC, Intel Xeon).", "HSE06 band edges of a bulk crystal in our DFT code, 2 runs (2 to 20 atoms): 11 to 18 s each on 16 vCPUs (AMD EPYC, Intel Xeon).", "r²SCAN+rVV10 relaxation of a slab in our DFT code, 3 runs (40 to 88 atoms): 30 to 159 s each on 16 vCPUs (AMD EPYC).", "r²SCAN+rVV10 single point of a slab in our DFT code, 3 runs (40 to 88 atoms): 17 to 81 s each on 16 vCPUs (AMD EPYC)."]}